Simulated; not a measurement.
{"material": "P6₃/mmc Na₃Sb(10-10) on P-3m1 Ge₂As₂Te₅(0001)", "family": "junctions of semiconductors and insulators", "design": {"substrate": "Ge2As2Te5", "film": "Na3Sb", "fit": 1}, "method": "One abrupt interface between two stoichiometric slabs in vacuum, at 0 K, with the film strained to the substrate. Indices are on the axes of each space group's standard setting. Each crystal was relaxed beforehand in r²SCAN+rVV10 in VASP. The learned potential PET-MAD ranked its faces and endings, and with D3 chose the arrangement, and but for magnetic metals and some other magnets set the film's thinning and inner displacements and each slab's far face, which DFT holds as they are. r²SCAN+rVV10 in our DFT code (PAW, 480 eV, dipole correction) relaxed up to 6 Å on each side of the interface, and the same atoms of each slab alone, for up to three pairs of endings. The values are those of the pair with the highest work of separation less the cost of its two cuts, which is the potential's less what the bare slabs gain in DFT. Band edges are those of the unstrained bulk crystals in HSE06, plus any spin–orbit shift from r²SCAN in VASP, lined up by the atoms' potentials in each slab's middle, and followed to the interface along any field there.", "check_against_measurements": {"summary": "The valence offsets were compared with published measurements on 103 pairs, whatever face was measured, and the conduction offsets on 40, many of them derived from measured gaps. They were 0.91 and 0.93 eV off (root mean square). Half of the valence offsets were within 0.38 eV, but 19 missed by over 1 eV, and the worst by 3.9 eV. Sorted afterwards, those with a face that is said to be made neutral by a partly filled plane, or with a warning of a field, did no better than predicting no change, and those with a gap of over 6 eV were about 1.2 eV off. The work and the dipole are unchecked. About a fifth of the library was added after this comparison: most of its magnets, ordered alloys and semimetals, every crystal of over 24 atoms, and those with Pr, Nd or a noble gas.", "properties": {"valence offset": {"bar": "missed, with a mean error in a change of 0.92 eV, against a bar of 0.35 and 1.76 for predicting no change", "least_change_taken_as_resolved": "0.95 eV"}, "conduction offset": {"bar": "missed, with a mean error in a change of 0.70 eV, against a bar of 0.35 and 1.42 for predicting no change", "least_change_taken_as_resolved": "0.95 eV"}}}, "warnings": ["Spin–orbit coupling may close or invert Ge₂As₂Te₅'s gap, which these edges don't allow for, so they may be out by a few tenths of an eV.", "Nothing tests how far the two crystals would react in time, or whether this interface could be grown. Other faces, endings or oxygen contents can give very different values."], "caution": "Some of these results are doubtful; see the notes after them.", "substrate": {"formula": "Ge2As2Te5", "space_group": "P-3m1", "lattice_lengths_A": [4.111, 4.111, 16.885], "face": "(0001)", "cells_in_the_ending": 1, "outer_planes_before_relaxing": "Te, As at 1.5 Å", "on_the_relaxed_bare_face": "each element's outermost atom lies at a depth of 0.0 Å for Te, 1.5 Å for As and 5.1 Å for Ge", "hse06_gap_eV": 0.45, "r2scan_rvv10_gap_without_spin_orbit_coupling_eV": 0.33, "spin_orbit_coupling_included": true, "bare_ionisation_energy_eV": 4.74, "bare_electron_affinity_eV": 4.29}, "film": {"formula": "Na3Sb", "space_group": "P6_3/mmc", "lattice_lengths_A": [5.298, 5.298, 9.427], "face": "(10-10)", "cells_in_the_ending": 1, "outer_planes_before_relaxing": "Na, Na₂Sb at 1.5 Å (the cut goes through a plane of Na₂, and leaves it partly filled, with Na)", "on_the_relaxed_bare_face": "each element's outermost atom lies at a depth of 0.0 Å for Na and 1.4 Å for Sb", "note": "The lattice lengths are the unstrained crystal's, and the bare levels the strained film's.", "hse06_gap_eV": 0.89, "r2scan_rvv10_gap_without_spin_orbit_coupling_eV": 0.99, "spin_orbit_coupling_included": true, "bare_ionisation_energy_eV": 3.17, "bare_electron_affinity_eV": 2.28}, "fit": "2 cells of Na₃Sb(10-10) on 7 of Ge₂As₂Te₅(0001), with [1-21-3] along [5-4-10], in 102.5 Å² and 206 atoms; the film is strained by +2.6% and −0.1% in the plane and −0.6% along its normal", "values": {"valence_offset_eV": 0.16, "conduction_offset_eV": 0.6, "work_of_separation_J_per_m2": 0.33, "shortest_distance_across_A": 3.02, "interface_dipole_eV": -1.41, "alignment": "staggered (type II), with the lower conduction edge in Ge₂As₂Te₅ and the higher valence edge in Na₃Sb"}, "standard_errors": {}, "definitions": {"valence_offset_eV": "The film's valence edge less the substrate's.", "conduction_offset_eV": "The film's conduction edge less the substrate's.", "work_of_separation_J_per_m2": "The energy to part the interface into two relaxed slabs, with the film still strained.", "shortest_distance_across_A": "The shortest distance between an atom of the substrate and one of the film.", "interface_dipole_eV": "How far joining raises the film's levels against the substrate's, from where a common vacuum level puts them."}, "search": ["the learned potential PET-MAD, with D3's dispersion, relaxed 32 placings, and has a work of separation of 0.49 J/m² for this one", "Ge₂As₂Te₅ ends, before relaxing and in one cell of its face, in Te, As at 1.5 Å", "Na₃Sb ends, before relaxing and in one cell of its face, in Na, Na₂Sb at 1.5 Å (the cut goes through a plane of Na₂, and leaves it partly filled, with Na)"], "other_endings": [], "bonding": "shortest distance across 3.02 Å (Na–Te, the film's atom first); contacts within 1.17 times their covalent radii and 0.7 Å of both atoms' shortest: Na–Te 9.8 per nm² at 3.02–3.54 Å, Sb–Te 1.0 per nm² at 3.24 Å", "structure": {"cell_A": [[-2.056, 10.681, 0.0], [-8.222, -7.12, 0.0], [0.0, 0.0, 69.12]], "symbols": "Te As Te Ge Te Ge Te As Te Te As Te Ge Te Ge Te As Te Te As Te Ge Te Ge Te As Te Te As Te Ge Te Ge Te As Te Te As Te Ge Te Ge Te As Te Te As Te Ge Te Ge Te As Te Te As Te Ge Te Ge Te As Te Te As Te Ge Te Ge Te As Te Te As Te Ge Te Ge Te As Te Te As Te Ge Te Ge Te As Te Te As Te Ge Te Ge Te As Te Te As Te Ge Te Ge Te As Te Te As Te Ge Te Ge Te As Te Te As Te Ge Te Ge Te As Te Na Na Na Sb Na Na Sb Na Na Na Na Sb Na Na Sb Na Na Na Na Sb Na Na Sb Na Na Na Na Sb Na Na Sb Na Na Na Na Sb Na Na Sb Na Na Na Na Sb Na Na Sb Na Na Na Na Sb Na Na Sb Na Na Na Na Sb Na Na Sb Na Na Na Na Sb Na Na Sb Na Na Na Na Sb Na Na Sb Na", "substrate_atoms": 126, "positions_from_the_learned_potential_A": [[-4.11, -2.37, 7.01], [-6.17, -3.56, 8.58], [-6.16, -1.19, 10.4], [-4.11, -2.37, 12.1], [-6.17, -3.56, 13.88], [-6.17, -1.19, 15.65], [-4.11, -2.37, 17.35], [-6.17, -3.56, 19.22], [-6.17, -1.19, 20.75], [-4.11, -2.37, 23.89], [-6.17, -3.56, 25.42], [-6.17, -1.19, 27.29], [-4.11, -2.37, 28.99], [-6.17, -3.56, 30.76], [-6.17, -1.19, 32.53], [-4.1, -2.37, 34.27], [-6.25, -3.57, 36.09], [-6.12, -1.21, 37.67], [-6.17, 1.19, 7.01], [-8.22, 0.0, 8.58], [-8.22, 2.37, 10.4], [-6.17, 1.19, 12.1], [-8.22, -0.0, 13.88], [-8.22, 2.37, 15.65], [-6.17, 1.19, 17.35], [-8.22, -0.0, 19.22], [-8.22, 2.37, 20.75], [-6.17, 1.19, 23.89], [-8.22, -0.0, 25.42], [-8.22, 2.37, 27.29], [-6.17, 1.19, 28.99], [-8.22, -0.0, 30.76], [-8.22, 2.37, 32.53], [-6.18, 1.18, 34.29], [-8.19, -0.02, 36.01], [-8.28, 2.51, 37.64], [-2.05, 1.19, 7.01], [-4.11, 0.0, 8.58], [-4.11, 2.37, 10.4], [-2.06, 1.19, 12.1], [-4.11, -0.0, 13.88], [-4.11, 2.37, 15.65], [-2.06, 1.19, 17.35], [-4.11, -0.0, 19.22], [-4.11, 2.37, 20.75], [-2.06, 1.19, 23.89], [-4.11, -0.0, 25.42], [-4.11, 2.37, 27.29], [-2.06, 1.19, 28.99], [-4.11, -0.0, 30.76], [-4.11, 2.37, 32.53], [-2.08, 1.2, 34.24], [-4.1, -0.07, 36.0], [-4.04, 2.31, 37.59], [-4.11, 4.75, 7.01], [-6.17, 3.56, 8.58], [-6.16, 5.94, 10.4], [-4.11, 4.75, 12.1], [-6.17, 3.56, 13.88], [-6.17, 5.93, 15.65], [-4.11, 4.75, 17.35], [-6.17, 3.56, 19.22], [-6.17, 5.93, 20.75], [-4.11, 4.75, 23.89], [-6.17, 3.56, 25.42], [-6.17, 5.93, 27.29], [-4.11, 4.75, 28.99], [-6.17, 3.56, 30.76], [-6.17, 5.93, 32.53], [-4.11, 4.74, 34.29], [-6.18, 3.62, 36.08], [-6.2, 5.97, 37.68], [-8.22, 4.75, 7.01], [-8.22, -7.12, 8.58], [-8.22, -4.75, 10.4], [-8.22, 4.75, 12.1], [0.0, 0.0, 13.88], [-8.22, -4.75, 15.65], [-8.22, 4.75, 17.35], [0.0, 0.0, 19.22], [-8.22, -4.75, 20.75], [-8.22, 4.75, 23.89], [0.0, 0.0, 25.42], [-8.22, -4.75, 27.29], [-8.22, 4.75, 28.99], [0.0, 0.0, 30.76], [-8.22, -4.75, 32.53], [-8.23, 4.75, 34.31], [-10.27, 3.54, 36.08], [-8.22, -4.73, 37.69], [-8.22, -2.37, 7.01], [-2.05, 3.56, 8.58], [-2.05, 5.94, 10.4], [-8.22, -2.37, 12.1], [-2.06, 3.56, 13.88], [-2.06, 5.93, 15.65], [-8.22, -2.37, 17.35], [-2.06, 3.56, 19.22], [-2.06, 5.93, 20.75], [-8.22, -2.37, 23.89], [-2.06, 3.56, 25.42], [-2.06, 5.93, 27.29], [-8.22, -2.37, 28.99], [-2.06, 3.56, 30.76], [-2.06, 5.93, 32.53], [-8.19, -2.34, 34.3], [-2.1, 3.52, 36.06], [-2.1, 5.91, 37.75], [-2.05, 8.31, 7.01], [-4.11, 7.12, 8.58], [-2.05, -1.19, 10.4], [-2.06, 8.31, 12.1], [-4.11, 7.12, 13.88], [-2.06, -1.19, 15.65], [-2.06, 8.31, 17.35], [-4.11, 7.12, 19.22], [-2.06, -1.19, 20.75], [-2.06, 8.31, 23.89], [-4.11, 7.12, 25.42], [-2.06, -1.19, 27.29], [-2.06, 8.31, 28.99], [-4.11, 7.12, 30.76], [-2.06, -1.19, 32.53], [-2.05, 8.31, 34.3], [-4.13, 7.12, 36.1], [-2.07, -1.2, 37.69], [-7.31, -4.83, 62.11], [-3.16, 2.82, 60.54], [-5.3, 5.32, 60.55], [-1.15, 0.51, 60.67], [-8.35, -3.65, 59.12], [-8.34, 4.66, 59.11], [-2.18, 5.85, 59.28], [-1.15, 0.5, 57.63], [-4.23, 4.07, 57.64], [-1.15, 4.66, 56.12], [-3.2, 7.04, 56.12], [-7.32, -4.83, 56.15], [-6.29, -1.86, 54.6], [-6.29, 6.44, 54.6], [-8.35, 0.51, 54.57], [-7.32, -4.83, 53.09], [-2.18, 5.85, 53.07], [-3.21, 2.88, 51.56], [-5.26, 5.26, 51.56], [-1.15, 0.51, 51.59], [-8.35, -3.64, 50.04], [-8.35, 4.66, 50.04], [-2.18, 5.85, 50.01], [-1.15, 0.51, 48.53], [-4.24, 4.07, 48.51], [-1.15, 4.66, 47.0], [-3.2, 7.04, 47.0], [-7.32, -4.83, 47.03], [-6.29, -1.86, 45.49], [-6.29, 6.44, 45.48], [-8.35, 0.51, 45.45], [-7.21, -4.96, 43.82], [-2.18, 5.86, 44.04], [-3.21, 2.83, 42.43], [-5.44, 5.19, 42.57], [-1.15, 0.52, 42.31], [-8.33, -3.63, 40.86], [-8.33, 4.51, 40.36], [-2.13, 5.9, 41.06], [-8.04, 0.24, 39.6], [-3.2, -1.27, 62.11], [-7.28, -0.74, 60.54], [-9.41, 1.76, 60.55], [-5.26, -3.05, 60.67], [-4.24, -0.09, 59.12], [-4.23, 8.22, 59.11], [-6.29, 2.29, 59.28], [-5.26, -3.06, 57.63], [-8.34, 0.51, 57.64], [-5.26, 1.1, 56.12], [-7.32, 3.48, 56.12], [-3.21, -1.27, 56.15], [-2.18, 1.7, 54.6], [-2.18, 10.0, 54.6], [-4.23, 4.07, 54.57], [-3.21, -1.27, 53.09], [-6.29, 2.29, 53.07], [-7.32, -0.68, 51.56], [-9.37, 1.7, 51.56], [-5.26, -3.05, 51.59], [-4.23, -0.08, 50.04], [-4.24, 8.22, 50.04], [-6.29, 2.29, 50.01], [-5.26, -3.05, 48.53], [-8.35, 0.51, 48.51], [-5.26, 1.1, 47.0], [-7.32, 3.48, 47.0], [-3.21, -1.27, 47.03], [-2.18, 1.7, 45.49], [-2.18, 10.0, 45.48], [-4.23, 4.07, 45.45], [-3.32, -1.15, 43.79], [-6.27, 2.26, 44.07], [-7.11, -0.63, 42.51], [-9.33, 1.78, 42.37], [-5.26, -3.09, 42.32], [-4.01, 0.29, 40.23], [-4.28, 8.2, 40.84], [-6.24, 2.28, 41.14], [-4.46, 4.41, 39.67]], "relaxed_positions_A": [[-4.11, -2.37, 7.01], [-6.17, -3.56, 8.58], [-6.16, -1.19, 10.4], [-4.11, -2.37, 12.1], [-6.17, -3.56, 13.88], [-6.17, -1.19, 15.65], [-4.11, -2.37, 17.35], [-6.17, -3.56, 19.22], [-6.17, -1.19, 20.75], [-4.11, -2.37, 23.89], [-6.17, -3.56, 25.42], [-6.17, -1.19, 27.29], [-4.11, -2.37, 28.99], [-6.17, -3.56, 30.76], [-6.17, -1.19, 32.53], [-4.11, -2.39, 34.23], [-6.26, -3.55, 36.06], [-6.13, -1.2, 37.6], [-6.17, 1.19, 7.01], [-8.22, 0.0, 8.58], [-8.22, 2.37, 10.4], [-6.17, 1.19, 12.1], [-8.22, 0.0, 13.88], [-8.22, 2.37, 15.65], [-6.17, 1.19, 17.35], [-8.22, 0.0, 19.22], [-8.22, 2.37, 20.75], [-6.17, 1.19, 23.89], [-8.22, 0.0, 25.42], [-8.22, 2.37, 27.29], [-6.17, 1.19, 28.99], [-8.22, 0.0, 30.76], [-8.22, 2.37, 32.53], [-6.17, 1.18, 34.25], [-8.2, -0.03, 36.03], [-8.23, 2.52, 37.64], [-2.05, 1.19, 7.01], [-4.11, 0.0, 8.58], [-4.11, 2.37, 10.4], [-2.06, 1.19, 12.1], [-4.11, 0.0, 13.88], [-4.11, 2.37, 15.65], [-2.06, 1.19, 17.35], [-4.11, 0.0, 19.22], [-4.11, 2.37, 20.75], [-2.06, 1.19, 23.89], [-4.11, 0.0, 25.42], [-4.11, 2.37, 27.29], [-2.06, 1.19, 28.99], [-4.11, 0.0, 30.76], [-4.11, 2.37, 32.53], [-2.07, 1.19, 34.21], [-4.09, -0.07, 35.98], [-4.07, 2.29, 37.59], [-4.11, 4.75, 7.01], [-6.17, 3.56, 8.58], [-6.16, 5.94, 10.4], [-4.11, 4.75, 12.1], [-6.17, 3.56, 13.88], [-6.17, 5.93, 15.65], [-4.11, 4.75, 17.35], [-6.17, 3.56, 19.22], [-6.17, 5.93, 20.75], [-4.11, 4.75, 23.89], [-6.17, 3.56, 25.42], [-6.17, 5.93, 27.29], [-4.11, 4.75, 28.99], [-6.17, 3.56, 30.76], [-6.17, 5.93, 32.53], [-4.1, 4.74, 34.25], [-6.16, 3.6, 36.08], [-6.19, 5.97, 37.63], [-8.22, 4.75, 7.01], [-8.22, -7.12, 8.58], [-8.22, -4.75, 10.4], [-8.22, 4.75, 12.1], [0.0, 0.0, 13.88], [-8.22, -4.75, 15.65], [-8.22, 4.75, 17.35], [0.0, 0.0, 19.22], [-8.22, -4.75, 20.75], [-8.22, 4.75, 23.89], [0.0, 0.0, 25.42], [-8.22, -4.75, 27.29], [-8.22, 4.75, 28.99], [0.0, 0.0, 30.76], [-8.22, -4.75, 32.53], [-8.23, 4.73, 34.28], [-10.24, 3.53, 36.06], [-8.23, -4.73, 37.65], [-8.22, -2.37, 7.01], [-2.05, 3.56, 8.58], [-2.05, 5.94, 10.4], [-8.22, -2.37, 12.1], [-2.06, 3.56, 13.88], [-2.06, 5.93, 15.65], [-8.22, -2.37, 17.35], [-2.06, 3.56, 19.22], [-2.06, 5.93, 20.75], [-8.22, -2.37, 23.89], [-2.06, 3.56, 25.42], [-2.06, 5.93, 27.29], [-8.22, -2.37, 28.99], [-2.06, 3.56, 30.76], [-2.06, 5.93, 32.53], [-8.21, -2.34, 34.28], [-2.11, 3.53, 36.12], [-2.12, 5.89, 37.84], [-2.05, 8.31, 7.01], [-4.11, 7.12, 8.58], [-2.05, -1.19, 10.4], [-2.06, 8.31, 12.1], [-4.11, 7.12, 13.88], [-2.06, -1.19, 15.65], [-2.06, 8.31, 17.35], [-4.11, 7.12, 19.22], [-2.06, -1.19, 20.75], [-2.06, 8.31, 23.89], [-4.11, 7.12, 25.42], [-2.06, -1.19, 27.29], [-2.06, 8.31, 28.99], [-4.11, 7.12, 30.76], [-2.06, -1.19, 32.53], [-2.06, 8.31, 34.28], [-4.11, 7.12, 36.16], [-2.07, -1.21, 37.66], [-7.3, -4.84, 62.13], [-3.16, 2.81, 60.57], [-5.29, 5.31, 60.57], [-1.14, 0.5, 60.7], [-8.34, -3.66, 59.14], [-8.33, 4.65, 59.13], [-2.17, 5.84, 59.31], [-1.14, 0.49, 57.65], [-4.22, 4.06, 57.66], [-1.14, 4.65, 56.15], [-3.19, 7.03, 56.15], [-7.31, -4.84, 56.18], [-6.28, -1.87, 54.63], [-6.28, 6.43, 54.63], [-8.34, 0.5, 54.6], [-7.31, -4.84, 53.12], [-2.17, 5.84, 53.1], [-3.2, 2.87, 51.59], [-5.25, 5.25, 51.59], [-1.14, 0.5, 51.62], [-8.34, -3.65, 50.07], [-8.34, 4.65, 50.07], [-2.17, 5.84, 50.04], [-1.14, 0.5, 48.56], [-4.23, 4.06, 48.54], [-1.14, 4.65, 47.03], [-3.19, 7.03, 47.03], [-7.31, -4.84, 47.06], [-6.28, -1.87, 45.51], [-6.28, 6.43, 45.51], [-8.34, 0.5, 45.48], [-7.25, -4.92, 43.87], [-2.17, 5.86, 44.07], [-3.21, 2.82, 42.49], [-5.43, 5.19, 42.62], [-1.14, 0.51, 42.3], [-8.34, -3.64, 40.9], [-8.35, 4.53, 40.56], [-2.14, 5.87, 41.07], [-8.03, 0.22, 39.64], [-3.19, -1.28, 62.13], [-7.27, -0.75, 60.57], [-9.4, 1.75, 60.57], [-5.25, -3.06, 60.7], [-4.23, -0.1, 59.14], [-4.22, 8.21, 59.13], [-6.28, 2.28, 59.31], [-5.25, -3.07, 57.65], [-8.33, 0.5, 57.66], [-5.25, 1.09, 56.15], [-7.31, 3.47, 56.15], [-3.2, -1.28, 56.18], [-2.17, 1.69, 54.63], [-2.17, 9.99, 54.63], [-4.22, 4.06, 54.6], [-3.2, -1.28, 53.12], [-6.28, 2.28, 53.1], [-7.31, -0.69, 51.59], [-9.36, 1.69, 51.59], [-5.25, -3.06, 51.62], [-4.22, -0.09, 50.07], [-4.23, 8.21, 50.07], [-6.28, 2.28, 50.04], [-5.25, -3.06, 48.56], [-8.34, 0.5, 48.54], [-5.25, 1.09, 47.03], [-7.31, 3.47, 47.03], [-3.2, -1.28, 47.06], [-2.17, 1.69, 45.51], [-2.17, 9.99, 45.51], [-4.22, 4.06, 45.48], [-3.28, -1.19, 43.84], [-6.28, 2.27, 44.09], [-7.09, -0.64, 42.57], [-9.33, 1.77, 42.42], [-5.25, -3.09, 42.3], [-4.02, 0.22, 40.46], [-4.26, 8.19, 40.89], [-6.25, 2.28, 41.12], [-4.49, 4.39, 39.71]], "largest_force_eV_per_A": 0.03}, "notes_on_the_results": {"warnings": ["Na₃Sb's bare levels, and so the dipole, are those of its partly filled plane, and may be far from a real surface's. So may the line-up, where the crystals hardly bond."]}, "run_times": ["structure search with the learned potential PET-MAD and D3 (206 atoms): 444 s on 16 vCPUs (AMD EPYC).", "r²SCAN+rVV10 potentials and edges of a bulk crystal in our DFT code, 2 runs (8 to 9 atoms): 9 to 10 s each on 16 vCPUs (AMD EPYC, Intel Xeon).", "HSE06 band edges of a bulk crystal in our DFT code, 2 runs (8 to 9 atoms): 10 to 16 s each on 16 vCPUs (AMD EPYC, Intel Xeon).", "r²SCAN+rVV10 relaxation of a slab in our DFT code, 3 runs (80 to 206 atoms): 139 to 1,162 s each on 16 vCPUs (Intel Xeon).", "r²SCAN+rVV10 single point of a slab in our DFT code, 3 runs (80 to 206 atoms): 25 to 365 s each on 16 vCPUs (AMD EPYC, Intel Xeon)."]}